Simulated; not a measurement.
{"reaction": "SiH3N(CH3)2 + (CH3)2NNH2 → SiH3NHN(CH3)2 + HN(CH3)2", "what": "Protolysis in the gas: the CH3N(CH3)NH of (CH3)2NNH2 takes the place of N(CH3)2 on Si, and that leaves with its H.", "about": "One reaction of two uncharged molecules in the gas. The first is a precursor for atomic layer or chemical vapour deposition, a fragment of one or the product of its earlier exchanges, and the other a co-reactant, etchant, by-product or radical that it may meet. Such reactions run where doses overlap, and are only analogues of those on a surface. The reaction was listed by rule, so the same pair may react faster in another way, and its molecules may never have been made. Each is taken as a monomer, though some, such as BH3 and many of Al's, dimerise. Formulas show which atoms are joined, and no multiple bonds.", "method": {"program": "PySCF 2.15.1, in Gaussian basis sets with density fitting. Elements beyond Kr have scalar-relativistic core potentials, and lighter ones no relativity.", "search": "The learned potential OrbMol-v2 searched each molecule's shapes, conformers and spins. It sought the path from random guesses with the bonds half made, and by drawing the free molecules together, and followed each saddle down on both sides. Isomers of one complex are taken to interconvert freely.", "structures": "The lowest few forms of each molecule and the lowest path's saddles were relaxed in ωB97X-D3(BJ), in def2-TZVP with def2-SVP on C and H. So were that path's intermediates, and the reactants' complex and the deepest one where the potential binds them by over 34 kJ/mol, in one whole spin. That functional also gave the harmonic vibrations (by finite differences), the dipoles, the Mayer bond orders and the Hirshfeld charges, whose free atoms are spherical, spin-restricted Hartree–Fock ones.", "energies": "Single points on those structures in def2-TZVPD, with no counterpoise correction. ωB97M-V is the main method, and each molecule has the spin that is lowest in it. Open shells are unrestricted, and so is a singlet saddle, pair's complex or molecule with a partly filled d shell, where ωB97X-D3(BJ) finds that lower. Those states were tested for stability only in that functional, from which the others start. The d⁰ molecules of Cr, Ru and Os were tested too, unless a doubt says otherwise, but are taken as open shells only where all four functionals prefer that by 8 kJ/mol or more, since exact exchange favours it. Other singlet molecules are restricted and untested. r²SCAN has no exact exchange, and usually puts barriers too low. Spin–orbit coupling is left out, but for the levels of free O, OH and halogen atoms, which are from separate first-order PBE0 runs in our DFT code.", "CCSD(T)": "On restricted Hartree–Fock orbitals with a frozen core, in def2-TZVPP, plus MP2's change on going to def2-QZVPP. It isn't extrapolated to a complete basis. Transition metals' outer s and p shells, and the d shells of Ga to Br and In to I, are correlated in these valence bases with no counterpoise correction, which overbinds their saddles and complexes (by up to 26 kJ/mol, or 39%, in a few tests in MP2).", "thermal_terms": "Ideal gases at 1 bar, of rigid rotors with unscaled harmonic vibrations, each in one conformer. The entropy of modes under about 100 cm⁻¹ is damped by Grimme's formula. All the methods share these terms.", "rates": "Transition-state theory from the free reactants over each saddle, with Eckart's tunnelling. That is in series with their meeting, as hard spheres 5 Å across, and with the products' parting, by detailed balance with such a meeting (or for a single product, with its falling apart at kT/h). They're forward rates, in the limit of high pressure, with any complex in a steady state. An error of 10 kJ/mol changes one eightfold at 300 °C. The shared entropies' error can be tenfold too, and isn't in the spread."}, "known_errors": ["Against measurements on small molecules, ωB97M-V missed three of our five marks. Its reaction enthalpies are off by 7 kJ/mol on average (8%) in 27 cases with no transition metal, which passed, and by 20 (24%) in 14 with one, which missed. Its 16 rates of abstraction are off threefold on average, which passed. Its 12 other rates are off twentyfold, and their changes between like cases by 106%, which missed. The worst are its only two of transition metals: Ti(NMe2)4 with NH3 is ten million times too slow, for no known reason, and Fe(CO)4 with H2, which changes spin, 20,000 times too fast. Its 20 activation energies are off by 7 kJ/mol (42%), which missed. In that order CCSD(T), which lacks that Ti case, is off by 6%, 16%, elevenfold, eightfold and 21%. Four more cases have no calculated rate. Nearly all the rates are of silanes and germanes, and none is of Mo, W, Ru, Rh or Ir, nor of an exchange between centres, a silylation, an addition to an oxo or a transfer of O.", "In 47 random cases with a rate, most of them small, a separate search from other random starts gave one over ten times higher in 1 (2%), by 300,000 times, and over ten times lower in 2.", "DFT refines only the potential's lowest saddle for a stage, unless that fails. "], "molecules": {"SiH3N(CH3)2": {"spin": "singlet", "reacting_bonds": ["Si–N 1.72 Å, order 1.11"], "charges_e": ["Si +0.34"], "dipole_D": 1.06, "symmetry_number": 1}, "(CH3)2NNH2": {"spin": "singlet", "reacting_bonds": ["H–N 1.01 Å, order 0.99"], "dipole_D": 1.7, "symmetry_number": 1}, "SiH3NHN(CH3)2": {"spin": "singlet", "reacting_bonds": ["Si–N 1.72 Å, order 1.08; summed over that group's 2 donor atoms, 1.12"], "charges_e": ["Si +0.34"], "dipole_D": 1.85, "symmetry_number": 1}, "HN(CH3)2": {"spin": "singlet", "reacting_bonds": ["H–N 1.01 Å, order 0.98"], "dipole_D": 1.07, "symmetry_number": 1}}, "reaction_enthalpy_at_298_K_kJ_mol": {"ωB97M-V": -1.6, "PW6B95-D3(BJ)": -1.4, "PBE0-D3(BJ)": -1.2, "r²SCAN-D4": -1.7, "CCSD(T)": -1.2, "range": "0.5 kJ/mol, of values near zero", "signs": "too near zero to tell"}, "of_which_zero_point_kJ_mol": -0.7, "reaction_entropy_at_298_K_J_mol_K": -2.3, "ωB97M-V_reaction_free_energy_at_1_bar_kJ_mol": {"100 °C": -0.6, "200 °C": -0.2, "300 °C": 0.3, "400 °C": 0.7}, "paths": [{"whole_spin": "singlet", "tries": 176, "path": "The lowest found. A lower one may exist.", "stages": [{"saddle_between": "the reactants' complex and the products' complex, by descents on the potential, whose saddle is like this one", "imaginary_mode_cm-1": "1326i", "enthalpy_over_the_free_reactants_at_298_K_kJ_mol": {"ωB97M-V": 91.7, "PW6B95-D3(BJ)": 94.4, "PBE0-D3(BJ)": 79.8, "r²SCAN-D4": 77.4, "CCSD(T)": 92.0, "range": "17.0 kJ/mol, 20% of their mean size", "signs": "agree"}, "of_which_zero_point_kJ_mol": -3.5, "entropy_at_298_K_J_mol_K": -193.5, "parting": ["Si–N 1.89 Å, order 0.75", "H–N 1.35 Å, order 0.43"], "forming": ["Si–N 2.05 Å, order 0.59", "H–N 1.24 Å, order 0.51"], "charge_on_the_first_reactants_atoms_e": 0.01, "structure_Å": "C 0.00 0.00 0.00; H -0.22 1.08 0.12; H -0.60 -0.56 0.74; H 1.07 -0.17 0.21; N -0.34 -0.45 -1.35; C 0.49 0.17 -2.38; H 1.56 0.01 -2.16; H 0.26 -0.29 -3.36; H 0.30 1.25 -2.44; Si -2.18 -0.33 -1.75; H -2.21 1.16 -1.41; H -3.09 -0.82 -0.67; H -2.63 -0.23 -3.16; C -0.41 -3.77 -3.41; H 0.51 -3.47 -2.88; H -0.15 -4.02 -4.45; H -0.81 -4.69 -2.91; N -1.37 -2.68 -3.39; C -2.58 -3.02 -4.11; H -3.09 -3.90 -3.65; H -3.27 -2.17 -4.10; H -2.34 -3.27 -5.16; N -1.67 -2.30 -2.06; H -0.61 -1.65 -1.53; H -2.21 -3.02 -1.58"}]}], "rates": {"°C": [100, 200, 300, 400], "log10_rate_constant_cm3_per_molecule_and_s": {"ωB97M-V": [-28.8, -26.2, -24.4, -23.2], "PW6B95-D3(BJ)": [-29.2, -26.5, -24.7, -23.4], "PBE0-D3(BJ)": [-27.2, -24.9, -23.4, -22.2], "r²SCAN-D4": [-26.8, -24.6, -23.1, -22.0], "CCSD(T)": [-28.9, -26.3, -24.5, -23.2], "range": [2.4, 1.9, 1.6, 1.4]}, "ωB97M-V_log10_chance_per_collision": [-19.4, -16.9, -15.1, -13.9], "ωB97M-V_limited_at_300_°C_by": "a saddle", "ωB97M-V_tunnelling_factor_at_the_highest_saddle": [3.8, 2.2, 1.7, 1.4]}, "run_times": ["search over shapes, conformers and spins, with the learned potential OrbMol-v2, 4 runs (10 to 15 atoms): 20 to 26 s each on 4 vCPUs (AMD EPYC, Intel Xeon).", "ωB97X-D3(BJ) relaxations and vibrations, and single points in four functionals, in PySCF, 3 runs (10 to 13 atoms): 95 to 291 s each on 4 vCPUs (AMD EPYC).", "ωB97X-D3(BJ) relaxations and vibrations, and single points in four functionals, in PySCF (15 atoms): 357 s on 8 vCPUs (Intel Xeon).", "search for a reaction's path, with the learned potential OrbMol-v2, 2 runs (25 atoms): 874 to 1,158 s each on 16 vCPUs (AMD EPYC).", "ωB97X-D3(BJ) saddle search and vibrations, and single points in four functionals, in PySCF (25 atoms): 1,616 s on 8 vCPUs (Intel Xeon).", "CCSD(T) in a triple-zeta basis, and MP2 in that and a quadruple-zeta one, in PySCF (25 atoms): 5,887 s on 32 vCPUs (AMD EPYC).", "CCSD(T) in a triple-zeta basis, and MP2 in that and a quadruple-zeta one, in PySCF, 2 runs (12 to 13 atoms): 349 to 357 s each on 8 vCPUs (AMD EPYC).", "CCSD(T) in a triple-zeta basis, and MP2 in that and a quadruple-zeta one, in PySCF (15 atoms): 653 s on 16 vCPUs (AMD EPYC).", "CCSD(T) in a triple-zeta basis, and MP2 in that and a quadruple-zeta one, in PySCF (10 atoms): 91 s on 4 vCPUs (AMD EPYC)."]}